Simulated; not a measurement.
{"formula": "GaCrTe3", "space_group": "Pnma", "property": "magnetic ground state among collinear orders", "method": {"name": "r²SCAN+rVV10", "program": "dft", "known_error": "On insulators without a U in our tests, it told rightly whether a magnet has a net moment or is an antiferromagnet in 124 of 135, missed measured ordered moments by 0.4 μB on average, and gave an order to 9 of 22 that really have none. Its competing phases and elements may have used any of our builds. Put on one zero, their energies agreed within 0.13 meV per atom in nine of ten, but about one magnetic run in fifty ended in another state."}, "notes": ["The moments are spins alone, and a site's is that within a sphere whose radius is about 0.4 of its atom's shortest bond.", "A label such as Te1 counts that element's sites, in the structure's order.", "The values with spin–orbit coupling rest on a further run, with no atom moved and the spins started along c. All the others leave it out.", "The ground state's band edges weren't searched for again with spin–orbit coupling, so its gap with that may be too wide. The ground state's two gaps alone don't show whether spin–orbit coupling has inverted the bands.", "Without a U, the gap in r²SCAN+rVV10 of a compound with moments on an open d shell can be several times too narrow.", "With spin–orbit coupling a gap in r²SCAN+rVV10 is usually too narrow, unless the bands are inverted, so it needn't be nearer the real one than the gap without."], "caution": "Some of these results are doubtful; see the notes after them.", "values": {"magnetic_order": "ferromagnetic", "kind_of_order_is_decided_in_this_method": false, "net_moment_μB_per_formula_unit": 3.0, "magnetisation_T": 0.24, "site_moments_μB": {"Cr": 3.17, "Te1": -0.1, "Te2": -0.04, "Te3": -0.1}, "with_spin_orbit": {"sizes_of_spin_moments_μB": {"Cr": 3.18}, "net_spin_moment_μB_per_formula_unit": 3.01}, "without_it_on_the_same_k_points": {"sizes_of_spin_moments_μB": {"Cr": 3.17}, "net_spin_moment_μB_per_formula_unit": 3.0}, "list_of_orders": [{"order": "parallel spins", "energy_meV_per_magnetic_atom": 0}, {"order": "spins opposed in none of the Cr–Cr pairs at 4.05 Å, none at 4.17 Å and half at 6.60 Å", "energy_meV_per_magnetic_atom": 0.0}, {"order": "spins opposed in none of the Cr–Cr pairs at 4.05 Å, none at 4.17 Å and all at 6.60 Å", "energy_meV_per_magnetic_atom": 1.3}, {"order": "spins opposed in none of the Cr–Cr pairs at 4.05 Å, half at 4.17 Å and half at 6.60 Å", "energy_meV_per_magnetic_atom": 9.5}, {"order": "spins opposed in all of the Cr–Cr pairs at 4.05 Å, half at 4.17 Å and all at 6.60 Å", "energy_meV_per_magnetic_atom": 48}]}, "structure": {"cell": {"a": 10.938, "b": 4.053, "c": 13.34}, "sites": [["Ga", "4c", 0.2285, 0.25, 0.2052], ["Cr", "4c", 0.404, 0.25, 0.8883], ["Te", "4c", 0.2692, 0.25, 0.3961], ["Te", "4c", 0.4187, 0.25, 0.6764], ["Te", "4c", 0.4268, 0.25, 0.0942]], "relaxed_in": "r²SCAN+rVV10", "starting_structure": "a guess, made by putting other elements into another crystal's structure, and relaxing or resizing it with learned potentials"}, "ground_state": {"method": "r²SCAN+rVV10", "program": "dft", "energy_above_hull_meV_per_atom": 0}, "notes_on_the_results": {"notes": ["By their coarse meshes of k-points, the list's energies can be several meV off.", "The magnetic order is undecided, since the lowest states are too close to rank with confidence. One of them has opposed spins and no net moment, and the values are for another.", "This is the lowest state found from 12 collinear starts. The list's distances and energies, per Cr, are from rougher runs with fewer k-points, on the structure relaxed from parallel spins. With the full k-points, and relaxed only where that promised a gain, the best other state lies 0.3 meV per Cr higher. The gap depends on the order: in r²SCAN+rVV10 and on the same k-points, another state, with opposed spins and no net moment, has a gap that is 0.12 eV wider. The list leaves out further states, from +17.0 up."]}}